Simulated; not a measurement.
{"material": "R-3m Bi₂Te₂Se(0001) on Pnma SrTa₂O₆(101)", "family": "junctions of semiconductors and insulators", "design": {"substrate": "SrTa2O6", "film": "Bi2Te2Se", "fit": 1}, "method": "One abrupt interface between two stoichiometric slabs in vacuum, at 0 K, with the film strained to the substrate. Indices are on the axes of each space group's standard setting. Each crystal was relaxed beforehand in r²SCAN+rVV10 in VASP. The learned potential PET-MAD ranked its faces and endings, and with D3 chose the arrangement, and but for magnetic metals and some other magnets set the film's thinning and inner displacements and each slab's far face, which DFT holds as they are. r²SCAN+rVV10 in our DFT code (PAW, 480 eV, dipole correction) relaxed up to 6 Å on each side of the interface, and the same atoms of each slab alone, for up to three pairs of endings. The values are those of the pair with the highest work of separation less the cost of its two cuts, which is the potential's less what the bare slabs gain in DFT. Band edges are those of the unstrained bulk crystals in HSE06, plus any spin–orbit shift, lined up by the atoms' potentials in each slab's middle, and followed to the interface along any field there. The spin–orbit shifts of Bi₂Te₂Se are HSE06's own, on that build. They're how far the whole zone's edges move, against the mean potential, when the coupling is turned on. The spin–orbit shifts of SrTa₂O₆ are from r²SCAN in VASP.", "check_against_measurements": {"summary": "The valence offsets were compared with published measurements on 103 pairs, whatever face was measured, and the conduction offsets on 40, many of them derived from measured gaps. They were 0.91 and 0.93 eV off (root mean square). Half of the valence offsets were within 0.38 eV, but 19 missed by over 1 eV, and the worst by 3.9 eV. Sorted afterwards, those with a face that is said to be made neutral by a partly filled plane, or with a warning of a field, did no better than predicting no change, and those with a gap of over 6 eV were about 1.2 eV off. The work and the dipole are unchecked. About a fifth of the library was added after this comparison: most of its magnets, ordered alloys and semimetals, every crystal of over 24 atoms, and those with Pr, Nd or a noble gas.", "properties": {"valence offset": {"bar": "missed, with a mean error in a change of 0.92 eV, against a bar of 0.35 and 1.76 for predicting no change", "least_change_taken_as_resolved": "0.95 eV"}, "conduction offset": {"bar": "missed, with a mean error in a change of 0.70 eV, against a bar of 0.35 and 1.42 for predicting no change", "least_change_taken_as_resolved": "0.95 eV"}}}, "known_limit": "Our DFT code often warns that a k-mesh, which is shifted off Γ, lacks the crystal's symmetry. For 107 bulk crystals with that warning, the HSE06 gaps were within 0.1 eV of VASP's. Its effect on the slabs is untested.", "warnings": ["Only those faces of SrTa₂O₆ that have small cells were tried, so it may have one of lower energy.", "Nothing tests how far the two crystals would react in time, or whether this interface could be grown. Other faces, endings or oxygen contents can give very different values."], "caution": "Some of these results are doubtful; see the notes after them.", "substrate": {"formula": "SrTa2O6", "space_group": "Pnma", "lattice_lengths_A": [11.004, 7.622, 5.608], "face": "(101)", "cells_in_the_ending": 1, "outer_planes_before_relaxing": "Sr, SrO₂ at 0.4 Å, O₃ at 1.2 Å, Ta₂O₅ at 1.6 Å (the cut goes through a plane of Sr₂, and leaves it partly filled, with Sr)", "on_the_relaxed_bare_face": "each element's outermost atom lies at a depth of 0.0 Å for Sr, 0.0 Å for O and 1.3 Å for Ta", "hse06_gap_eV": 4.8, "r2scan_rvv10_gap_without_spin_orbit_coupling_eV": 3.81, "spin_orbit_coupling_included": true, "bare_ionisation_energy_eV": 6.3, "bare_electron_affinity_eV": 1.49}, "film": {"formula": "Bi2Te2Se", "space_group": "R-3m", "lattice_lengths_A": [4.306, 4.306, 30.945], "face": "(0001)", "cells_in_the_ending": 1, "outer_planes_before_relaxing": "Te, Bi at 1.8 Å", "on_the_relaxed_bare_face": "each element's outermost atom lies at a depth of 0.0 Å for Te, 1.8 Å for Bi and 3.6 Å for Se", "note": "The lattice lengths are the unstrained crystal's, and the bare levels the strained film's.", "hse06_gap_eV": 0.24, "r2scan_rvv10_gap_without_spin_orbit_coupling_eV": 0.54, "spin_orbit_coupling_included": true, "bare_ionisation_energy_eV": 5.38, "bare_electron_affinity_eV": 5.14}, "fit": "6 cells of Bi₂Te₂Se(0001) on 1 of SrTa₂O₆(101), with [10-10] along [010], in 94.1 Å² and 234 atoms; the film is strained by +2.2% and −4.4% in the plane and +2.4% along its normal", "values": {"valence_offset_eV": 1.49, "conduction_offset_eV": -3.07, "work_of_separation_J_per_m2": 0.34, "shortest_distance_across_A": 2.68, "interface_dipole_eV": 0.57, "alignment": "straddling (type I), with the lower conduction edge in Bi₂Te₂Se and the higher valence edge in Bi₂Te₂Se"}, "standard_errors": {}, "definitions": {"valence_offset_eV": "The film's valence edge less the substrate's.", "conduction_offset_eV": "The film's conduction edge less the substrate's.", "work_of_separation_J_per_m2": "The energy to part the interface into two relaxed slabs, with the film still strained.", "shortest_distance_across_A": "The shortest distance between an atom of the substrate and one of the film.", "interface_dipole_eV": "How far joining raises the film's levels against the substrate's, from where a common vacuum level puts them."}, "search": ["the learned potential PET-MAD, with D3's dispersion, relaxed 32 placings of 3 pairs of endings, and has a work of separation of 0.40 J/m² for this one", "SrTa₂O₆ ends, before relaxing and in one cell of its face, in Sr, SrO₂ at 0.4 Å, O₃ at 1.2 Å, Ta₂O₅ at 1.6 Å (the cut goes through a plane of Sr₂, and leaves it partly filled, with Sr)", "Bi₂Te₂Se ends, before relaxing and in one cell of its face, in Te, Bi at 1.8 Å"], "other_endings": ["in the same DFT with SrTa₂O₆ ending in another arrangement of the same planes, which ranks 0.05 J/m² behind: valence offset +1.31 eV, conduction offset −3.25 eV, dipole +0.54 eV and work of separation 0.32 J/m², with a bare ionisation energy of 6.16 eV for SrTa₂O₆ and Te–O nearest across (its joined cell's furthest atom, of O, moved 0.63 Å)", "in the same DFT with SrTa₂O₆ ending in O, Sr at 0.4 Å, SrO at 0.7 Å, O₃ at 1.6 Å (the cut goes through a plane of SrO₂, and leaves it partly filled, with O), which ranks 0.15 J/m² behind: valence offset +1.79 eV, conduction offset −2.78 eV, dipole +0.26 eV and work of separation 0.31 J/m², with a bare ionisation energy of 6.91 eV for SrTa₂O₆ and Te–O nearest across (its joined cell's furthest atom, of O, moved 0.93 Å)"], "bonding": "shortest distance across 2.68 Å (Te–O, the film's atom first); contacts within 1.17 times their covalent radii and 0.7 Å of both atoms' shortest: Te–Sr 4.2 per nm² at 3.32–3.63 Å", "structure": {"cell_A": [[7.622, 0.0, 0.0], [0.0, 12.351, 0.0], [0.0, 0.0, 64.0]], "symbols": "Sr O O Sr O O O O O Ta Ta O O O O Ta Ta O O Ta Ta O O O O Ta Ta O O O O O Sr O O Sr Sr O O Sr O O O O O Ta Ta O O O O Ta Ta O O Ta Ta O O O O Ta Ta O O O O O Sr O O Sr Sr O O Sr O O O O O Ta Ta O O O O Ta Ta O O Ta Ta O O O O Ta Ta O O O O O Sr O O Sr Sr O O Sr O O O O O Ta Ta O O O O Ta Ta O O Ta Ta O O O O Ta Ta O O O O O Sr O O Sr Te Bi Se Bi Te Te Bi Se Bi Te Te Bi Se Bi Te Te Bi Se Bi Te Te Bi Se Bi Te Te Bi Se Bi Te Te Bi Se Bi Te Te Bi Se Bi Te Te Bi Se Bi Te Te Bi Se Bi Te Te Bi Se Bi Te Te Bi Se Bi Te Te Bi Se Bi Te Te Bi Se Bi Te Te Bi Se Bi Te Te Bi Se Bi Te Te Bi Se Bi Te Te Bi Se Bi Te", "substrate_atoms": 144, "positions_from_the_learned_potential_A": [[5.71, 1.72, 6.86], [4.14, 5.91, 6.9], [7.29, 5.91, 6.9], [5.72, 7.7, 7.08], [5.72, 10.53, 7.38], [7.39, 3.08, 7.79], [4.03, 3.08, 7.79], [0.14, 8.82, 8.06], [3.68, 8.82, 8.06], [7.57, 10.83, 8.17], [3.86, 10.83, 8.17], [1.91, 4.87, 8.44], [4.11, 0.34, 8.06], [7.32, 0.34, 8.05], [1.91, 10.95, 7.92], [7.6, 4.92, 8.36], [3.84, 4.92, 8.36], [1.91, 1.58, 9.05], [5.72, 5.03, 9.06], [0.08, 1.94, 9.5], [3.73, 1.94, 9.51], [5.72, 8.24, 9.68], [3.51, 6.44, 9.83], [0.3, 6.44, 9.83], [5.72, 1.86, 9.66], [0.05, 8.25, 9.93], [3.77, 8.24, 9.93], [7.38, 10.58, 9.96], [4.05, 10.58, 9.96], [0.23, 3.62, 10.3], [3.58, 3.62, 10.3], [1.91, 8.81, 10.28], [1.91, 11.27, 11.18], [3.48, 0.93, 11.15], [0.33, 0.93, 11.15], [1.91, 5.11, 11.42], [5.72, 4.2, 11.46], [4.15, 8.5, 11.87], [7.28, 8.5, 11.87], [5.72, 10.61, 11.92], [5.72, 0.72, 12.64], [7.36, 5.67, 12.78], [4.08, 5.67, 12.78], [0.26, 11.37, 13.02], [3.55, 11.37, 13.02], [7.59, 1.11, 13.09], [3.84, 1.11, 13.09], [1.91, 7.34, 13.1], [4.19, 2.98, 13.26], [7.24, 2.98, 13.26], [1.91, 1.33, 13.42], [7.59, 7.48, 13.47], [3.84, 7.48, 13.47], [1.91, 4.35, 13.94], [5.72, 7.62, 14.05], [0.03, 4.49, 14.52], [3.78, 4.49, 14.52], [5.72, 10.64, 14.57], [3.43, 8.99, 14.73], [0.38, 8.99, 14.73], [5.72, 4.63, 14.89], [0.03, 10.86, 14.9], [3.78, 10.86, 14.9], [7.36, 0.6, 14.96], [4.08, 0.6, 14.96], [0.26, 6.3, 15.21], [3.55, 6.3, 15.21], [1.91, 11.25, 15.35], [1.91, 1.37, 16.1], [3.43, 3.52, 16.13], [0.38, 3.52, 16.13], [1.91, 7.74, 16.49], [5.72, 6.77, 16.5], [4.19, 10.99, 16.86], [7.24, 10.99, 16.86], [5.72, 0.79, 16.88], [5.72, 3.27, 17.64], [7.36, 8.21, 17.78], [4.08, 8.21, 17.78], [0.26, 1.56, 18.02], [3.55, 1.56, 18.02], [7.59, 3.66, 18.09], [3.84, 3.66, 18.09], [1.91, 9.89, 18.09], [4.19, 5.53, 18.25], [7.24, 5.53, 18.25], [1.91, 3.88, 18.42], [7.59, 10.02, 18.47], [3.84, 10.02, 18.47], [1.91, 6.9, 18.94], [5.72, 10.16, 19.05], [0.03, 7.04, 19.51], [3.78, 7.04, 19.51], [5.72, 0.83, 19.56], [3.43, 11.54, 19.73], [0.38, 11.54, 19.73], [5.72, 7.17, 19.89], [0.03, 1.06, 19.89], [3.78, 1.06, 19.89], [7.36, 3.15, 19.96], [4.08, 3.15, 19.96], [0.26, 8.85, 20.2], [3.55, 8.85, 20.2], [1.91, 1.44, 20.34], [1.9, 3.89, 21.09], [3.47, 6.01, 21.1], [0.34, 6.01, 21.1], [1.91, 10.33, 21.53], [5.72, 9.4, 21.57], [4.14, 1.23, 21.83], [7.29, 1.24, 21.83], [5.71, 3.23, 21.83], [5.72, 5.71, 22.68], [7.39, 10.88, 22.71], [4.06, 10.88, 22.7], [0.22, 3.95, 23.04], [3.58, 3.95, 23.03], [7.57, 6.27, 23.06], [3.86, 6.26, 23.06], [1.91, 0.27, 23.25], [4.12, 8.08, 23.17], [7.32, 8.08, 23.16], [1.9, 6.28, 23.3], [7.57, 0.24, 23.48], [3.89, 0.22, 23.48], [1.91, 9.48, 23.91], [5.72, 0.58, 23.92], [0.04, 9.63, 24.6], [3.79, 9.61, 24.62], [5.71, 3.56, 25.07], [3.48, 1.82, 24.86], [0.32, 1.83, 24.87], [5.73, 9.65, 24.59], [0.04, 3.69, 24.85], [3.75, 3.68, 24.84], [7.47, 5.71, 24.92], [3.96, 5.7, 24.92], [0.25, 11.45, 25.19], [3.57, 11.44, 25.18], [1.9, 4.0, 25.56], [1.9, 6.78, 25.88], [3.49, 8.63, 26.09], [0.37, 8.63, 26.07], [1.91, 0.49, 26.22], [4.14, 4.48, 57.14], [5.47, 6.53, 55.36], [6.81, 4.47, 53.48], [4.33, 8.59, 51.63], [5.65, 6.53, 49.85], [6.78, 4.47, 46.59], [4.29, 8.59, 44.81], [5.58, 6.53, 42.94], [6.87, 4.47, 41.07], [0.57, 6.53, 39.28], [5.51, 6.53, 36.02], [6.83, 4.47, 34.24], [4.36, 4.45, 32.41], [5.79, 6.57, 30.55], [7.08, 4.49, 28.7], [4.14, 8.59, 57.14], [5.47, 10.65, 55.36], [6.81, 8.59, 53.48], [4.33, 0.35, 51.63], [5.65, 10.65, 49.85], [6.78, 8.59, 46.59], [4.29, 0.36, 44.81], [5.58, 10.65, 42.94], [6.87, 8.59, 41.07], [0.57, 10.65, 39.28], [5.51, 10.65, 36.02], [6.83, 8.59, 34.24], [4.37, 8.58, 32.35], [5.69, 10.6, 30.51], [6.95, 8.59, 28.67], [0.33, 6.54, 57.14], [1.66, 8.59, 55.36], [3.0, 6.53, 53.48], [0.52, 10.65, 51.63], [1.84, 8.59, 49.85], [2.97, 6.53, 46.59], [0.48, 10.65, 44.81], [1.77, 8.59, 42.94], [3.06, 6.53, 41.07], [4.38, 8.59, 39.28], [1.7, 8.59, 36.02], [3.02, 6.53, 34.24], [0.57, 6.52, 32.38], [1.79, 8.61, 30.46], [3.26, 6.51, 28.88], [4.14, 0.36, 57.14], [5.47, 2.42, 55.36], [6.81, 0.36, 53.48], [4.33, 4.47, 51.63], [5.65, 2.41, 49.85], [6.78, 0.36, 46.59], [4.29, 4.47, 44.81], [5.58, 2.41, 42.94], [6.87, 0.35, 41.07], [0.57, 2.41, 39.28], [5.51, 2.41, 36.02], [6.83, 0.36, 34.24], [4.37, 0.38, 32.37], [5.78, 2.42, 30.52], [7.03, 0.34, 28.74], [0.33, 10.65, 57.14], [1.66, 0.36, 55.36], [3.0, 10.65, 53.48], [0.52, 2.41, 51.63], [1.84, 0.35, 49.85], [2.97, 10.65, 46.59], [0.48, 2.41, 44.81], [1.77, 0.35, 42.94], [3.06, 10.65, 41.07], [4.38, 0.35, 39.28], [1.7, 0.36, 36.02], [3.02, 10.65, 34.24], [0.55, 10.67, 32.35], [1.93, 0.33, 30.53], [3.19, 10.62, 28.72], [0.33, 2.42, 57.14], [1.66, 4.48, 55.36], [3.0, 2.41, 53.48], [0.52, 6.53, 51.63], [1.84, 4.47, 49.85], [2.97, 2.41, 46.59], [0.48, 6.53, 44.81], [1.77, 4.47, 42.94], [3.06, 2.41, 41.07], [4.38, 4.47, 39.28], [1.7, 4.47, 36.02], [3.02, 2.41, 34.24], [0.53, 2.4, 32.41], [1.9, 4.46, 30.55], [3.27, 2.45, 28.75]], "relaxed_positions_A": [[5.71, 1.72, 6.86], [4.14, 5.91, 6.9], [7.29, 5.91, 6.9], [5.72, 7.7, 7.08], [5.72, 10.53, 7.38], [7.39, 3.08, 7.79], [4.03, 3.08, 7.79], [0.14, 8.82, 8.06], [3.68, 8.82, 8.06], [7.57, 10.83, 8.17], [3.86, 10.83, 8.17], [1.91, 4.87, 8.44], [4.11, 0.34, 8.06], [7.32, 0.34, 8.05], [1.91, 10.95, 7.92], [7.6, 4.92, 8.36], [3.84, 4.92, 8.36], [1.91, 1.58, 9.05], [5.72, 5.03, 9.06], [0.08, 1.94, 9.5], [3.73, 1.94, 9.51], [5.72, 8.24, 9.68], [3.51, 6.44, 9.83], [0.3, 6.44, 9.83], [5.72, 1.86, 9.66], [0.05, 8.25, 9.93], [3.77, 8.24, 9.93], [7.38, 10.58, 9.96], [4.05, 10.58, 9.96], [0.23, 3.62, 10.3], [3.58, 3.62, 10.3], [1.91, 8.81, 10.28], [1.91, 11.27, 11.18], [3.48, 0.93, 11.15], [0.33, 0.93, 11.15], [1.91, 5.11, 11.42], [5.72, 4.2, 11.46], [4.15, 8.5, 11.87], [7.28, 8.5, 11.87], [5.72, 10.61, 11.92], [5.72, 0.72, 12.64], [7.36, 5.67, 12.78], [4.08, 5.67, 12.78], [0.26, 11.37, 13.02], [3.55, 11.37, 13.02], [7.59, 1.11, 13.09], [3.84, 1.11, 13.09], [1.91, 7.34, 13.1], [4.19, 2.98, 13.26], [7.24, 2.98, 13.26], [1.91, 1.33, 13.42], [7.59, 7.48, 13.47], [3.84, 7.48, 13.47], [1.91, 4.35, 13.94], [5.72, 7.62, 14.05], [0.03, 4.49, 14.52], [3.78, 4.49, 14.52], [5.72, 10.64, 14.57], [3.43, 8.99, 14.73], [0.38, 8.99, 14.73], [5.72, 4.63, 14.89], [0.03, 10.86, 14.9], [3.78, 10.86, 14.9], [7.36, 0.6, 14.96], [4.08, 0.6, 14.96], [0.26, 6.3, 15.21], [3.55, 6.3, 15.21], [1.91, 11.25, 15.35], [1.91, 1.37, 16.1], [3.43, 3.52, 16.13], [0.38, 3.52, 16.13], [1.91, 7.74, 16.49], [5.72, 6.77, 16.5], [4.19, 10.99, 16.86], [7.24, 10.99, 16.86], [5.72, 0.79, 16.88], [5.72, 3.27, 17.64], [7.36, 8.21, 17.78], [4.08, 8.21, 17.78], [0.26, 1.56, 18.02], [3.55, 1.56, 18.02], [7.59, 3.66, 18.09], [3.84, 3.66, 18.09], [1.91, 9.89, 18.09], [4.19, 5.53, 18.25], [7.24, 5.53, 18.25], [1.91, 3.88, 18.42], [7.59, 10.02, 18.47], [3.84, 10.02, 18.47], [1.91, 6.9, 18.94], [5.72, 10.16, 19.05], [0.03, 7.04, 19.51], [3.78, 7.04, 19.51], [5.72, 0.83, 19.56], [3.43, 11.54, 19.73], [0.38, 11.54, 19.73], [5.72, 7.17, 19.89], [0.03, 1.06, 19.89], [3.78, 1.06, 19.89], [7.36, 3.15, 19.96], [4.08, 3.15, 19.96], [0.26, 8.85, 20.2], [3.55, 8.85, 20.2], [1.91, 1.44, 20.34], [1.9, 3.89, 21.09], [3.46, 6.02, 21.11], [0.35, 6.02, 21.11], [1.91, 10.3, 21.53], [5.72, 9.41, 21.54], [4.16, 1.24, 21.84], [7.28, 1.24, 21.84], [5.71, 3.28, 21.79], [5.71, 5.75, 22.68], [7.39, 10.87, 22.73], [4.05, 10.87, 22.72], [0.21, 3.98, 23.04], [3.59, 3.98, 23.03], [7.57, 6.28, 23.05], [3.86, 6.28, 23.06], [1.91, 0.26, 23.26], [4.13, 8.09, 23.19], [7.31, 8.09, 23.18], [1.9, 6.32, 23.31], [7.55, 0.25, 23.48], [3.88, 0.24, 23.48], [1.91, 9.45, 23.94], [5.72, 0.54, 23.96], [0.03, 9.64, 24.61], [3.79, 9.62, 24.64], [5.71, 3.57, 25.11], [3.49, 1.83, 24.83], [0.31, 1.84, 24.84], [5.72, 9.66, 24.64], [0.04, 3.71, 24.85], [3.75, 3.71, 24.84], [7.47, 5.72, 24.93], [3.96, 5.71, 24.93], [0.26, 11.45, 25.21], [3.56, 11.45, 25.2], [1.9, 4.0, 25.59], [1.9, 6.81, 25.84], [3.49, 8.65, 26.13], [0.35, 8.65, 26.11], [1.91, 0.53, 26.16], [4.16, 4.46, 57.13], [5.49, 6.51, 55.35], [6.82, 4.45, 53.48], [4.35, 8.57, 51.63], [5.67, 6.51, 49.84], [6.79, 4.45, 46.59], [4.3, 8.57, 44.8], [5.59, 6.51, 42.93], [6.89, 4.45, 41.06], [0.59, 6.51, 39.28], [5.52, 6.51, 36.02], [6.84, 4.45, 34.24], [4.37, 4.43, 32.4], [5.8, 6.58, 30.53], [7.08, 4.46, 28.71], [4.16, 8.57, 57.13], [5.49, 10.63, 55.35], [6.82, 8.57, 53.48], [4.35, 0.33, 51.63], [5.67, 10.63, 49.84], [6.79, 8.57, 46.59], [4.3, 0.34, 44.8], [5.59, 10.63, 42.93], [6.89, 8.57, 41.06], [0.59, 10.63, 39.28], [5.52, 10.63, 36.02], [6.84, 8.57, 34.24], [4.38, 8.57, 32.34], [5.7, 10.56, 30.47], [6.96, 8.56, 28.59], [0.35, 6.52, 57.13], [1.68, 8.57, 55.35], [3.01, 6.51, 53.48], [0.54, 10.63, 51.63], [1.86, 8.57, 49.84], [2.98, 6.51, 46.59], [0.49, 10.63, 44.8], [1.78, 8.57, 42.93], [3.08, 6.51, 41.06], [4.4, 8.57, 39.28], [1.71, 8.57, 36.02], [3.03, 6.51, 34.24], [0.58, 6.51, 32.37], [1.8, 8.59, 30.42], [3.27, 6.49, 28.85], [4.16, 0.34, 57.13], [5.49, 2.4, 55.35], [6.82, 0.34, 53.48], [4.35, 4.45, 51.63], [5.67, 2.39, 49.84], [6.79, 0.34, 46.59], [4.3, 4.45, 44.8], [5.59, 2.39, 42.93], [6.89, 0.33, 41.06], [0.59, 2.39, 39.28], [5.52, 2.39, 36.02], [6.84, 0.34, 34.24], [4.37, 0.34, 32.36], [5.8, 2.39, 30.52], [7.01, 0.32, 28.71], [0.35, 10.63, 57.13], [1.68, 0.34, 55.35], [3.01, 10.63, 53.48], [0.54, 2.39, 51.63], [1.86, 0.33, 49.84], [2.98, 10.63, 46.59], [0.49, 2.39, 44.8], [1.78, 0.33, 42.93], [3.08, 10.63, 41.06], [4.4, 0.33, 39.28], [1.71, 0.34, 36.02], [3.03, 10.63, 34.24], [0.55, 10.64, 32.34], [1.94, 0.28, 30.48], [3.19, 10.58, 28.66], [0.35, 2.4, 57.13], [1.68, 4.46, 55.35], [3.01, 2.39, 53.48], [0.54, 6.51, 51.63], [1.86, 4.45, 49.84], [2.98, 2.39, 46.59], [0.49, 6.51, 44.8], [1.78, 4.45, 42.93], [3.08, 2.39, 41.06], [4.4, 4.45, 39.28], [1.71, 4.45, 36.02], [3.03, 2.39, 34.24], [0.54, 2.38, 32.4], [1.91, 4.44, 30.54], [3.28, 2.43, 28.75]], "largest_force_eV_per_A": 0.019}, "notes_on_the_results": {"warnings": ["SrTa₂O₆'s bare levels, and so the dipole, are those of its partly filled plane, and may be far from a real surface's. So may the line-up, where the crystals hardly bond.", "Spin–orbit coupling may close or invert Bi₂Te₂Se's gap, so its edges may be out by a few tenths of an eV.", "The comparison with measurements had no search of the whole zone, and took every spin–orbit shift from r²SCAN, so it doesn't test how the edges of Bi₂Te₂Se are found here."]}, "run_times": ["structure search with the learned potential PET-MAD and D3 (234 atoms): 616 s on 16 vCPUs (AMD EPYC).", "r²SCAN+rVV10 potentials and edges of a bulk crystal in our DFT code, 2 runs (5 to 36 atoms): 8 to 10 s each on 16 vCPUs (AMD EPYC).", "HSE06 band edges of a bulk crystal in our DFT code (36 atoms): 20 s on 60 vCPUs (AMD EPYC).", "HSE06 band edges of a bulk crystal in our DFT code (5 atoms): 10 s on 16 vCPUs (AMD EPYC).", "r²SCAN+rVV10 relaxation of a slab in our DFT code, 7 runs (90 to 234 atoms): 124 to 3,102 s each on 16 vCPUs (AMD EPYC, Intel Xeon).", "r²SCAN+rVV10 single point of a slab in our DFT code, 3 runs (234 atoms): 590 to 1,011 s each on 60 vCPUs (Intel Xeon).", "r²SCAN+rVV10 single point of a slab in our DFT code, 4 runs (90 to 144 atoms): 99 to 232 s each on 16 vCPUs (AMD EPYC, Intel Xeon).", "HSE06 band edges of SrTa₂O₆, at listed points and over the zone, in our DFT code (36 atoms): 42 s on 16 vCPUs (Intel Xeon).", "HSE06 band edges of Bi₂Te₂Se, at listed points and over the zone, in our DFT code (5 atoms): 17 s on 16 vCPUs (Intel Xeon).", "HSE06 band edges of Bi₂Te₂Se over the zone, without and with spin–orbit coupling, each started from r²SCAN, in our DFT code (5 atoms): 172 s on 16 vCPUs (Intel Xeon)."]}